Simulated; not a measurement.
{"title": "Diffusion of Al through RhSi, as an interstitial", "series": ["Al in silicides, between the sites", "Guests in RhSi, between the sites"], "method": "Plane-wave PAW DFT in our DFT code, in a neutral periodic cell of the ideal crystal, of fixed size, at 0 K, with no zero-point energy or spin–orbit coupling. The learned potential PET-OMat-S 1.0 proposed starting structures, and gives none of the values. r²SCAN relaxed them with quicker settings: a 2×2×2 k-mesh, a smearing of 0.2 eV, coarser grids, larger cores for a host's late metals, and plane waves that fade out around 390 eV. r²SCAN's energies are single points at those structures, on a 6×6×5 mesh (interpolated from a coarser one) with that cutoff at 450 eV and a search for lower electronic and magnetic states, and are extrapolated from a smearing of 0.1 eV to none. PBEsol, RPBE and optB86b-vdW gave single points on the coarse mesh, with spin only where r²SCAN has moments and with those structures stretched to each one's own lattice, and take r²SCAN's correction for the mesh.", "search": "The potential found 17 forms and tried 71 paths between them. r²SCAN then made 21 relaxations, screened the saddles that could matter by single points, and made 11 climbing-image elastic bands, from bent starts. No saddle's vibrations were calculated. The search lets the guest push out a host atom that stays near, but adds no other defect to the ideal crystal. This is diffusion through the perfect lattice, while in a real film grain boundaries are often much faster.", "definitions": "The migration barrier is the highest saddle of the lowest path found on which the guest can travel without end, over the defect's lowest form. The highest saddle over the guest's own element is the solution energy plus the barrier. The guest comes from face-centred cubic Al. A relaxation volume is by how much the defect would swell the crystal at a fixed shape (which the bulk modulus also assumes), and directions are on the conventional cell's three axes.", "known_errors": "Interstitials' barriers in compounds haven't been checked against measurements. In tests, a final mesh 1.6 times as dense moved 9 barriers by 0.01 eV on average (0.4% of their size, and 0.03 eV at most), and 21 vacancies' formation energies by 0.03 eV on average (1.4% of their size, and 0.13 eV at most). Cells of twice the size moved 14 barriers by 0.09 eV on average (3.0% of their size, and 0.39 eV at most), and 12 vacancies' formation energies by 0.07 eV on average (2.3% of their size, and 0.29 eV at most). VASP in our DFT code's place moved 7 barriers by 0.01 eV on average (0.3% of their size, and 0.02 eV at most), and 4 vacancies' formation energies by 0.01 eV on average (0.3% of their size, and 0.02 eV at most). The search can miss a lower path or form. Of 53 routes that a test searched again, twice as hard and with other potentials, 4 ended with a saddle or a resting form over 0.1 eV lower, and 2 with one that much higher, by up to 23% of the barrier. ", "host": {"name": "RhSi", "structure": "MnP type", "space_group": "Pnma (62)", "r²SCAN lattice constants, Å": [5.545, 3.092, 6.376], "r²SCAN bulk modulus, GPa": 218, "supercell": "96 sites, at least 11.26 Å from their images", "formation energy, eV per atom": {"r²SCAN": -0.85, "PBEsol": -0.88, "RPBE": -0.79, "optB86b-vdW": -0.78}, "r²SCAN mean Bader charges, e": {"Rh": -0.81, "Si": 0.81}, "r²SCAN chemical potentials, in eV from the pure elements'": {"Rh-rich": {"Rh": 0.0, "Si": -1.69}, "Si-rich": {"Rh": -1.69, "Si": 0.0}}}, "values": {"migration barrier, eV": {"r²SCAN": 0.32, "PBEsol": 0.31, "RPBE": 0.27, "optB86b-vdW": 0.28}, "solution energy, eV": {"r²SCAN": 1.86, "PBEsol": 2.12, "RPBE": 1.81, "optB86b-vdW": 1.89}, "highest saddle over the guest's own element, eV": {"r²SCAN": 2.19, "PBEsol": 2.43, "RPBE": 2.08, "optB86b-vdW": 2.17}, "directions": "That barrier is for travel along [0 1 0] or any equivalent.", "migration barrier within the (1 0 0) plane or any equivalent, eV": {"r²SCAN": 0.61, "PBEsol": 0.68, "RPBE": 0.57, "optB86b-vdW": 0.59}, "migration barrier in all three dimensions, eV": {"r²SCAN": 1.51, "PBEsol": 1.64, "RPBE": 1.41, "optB86b-vdW": 1.51}, "with the guest never resting on a host atom's site": {"lowest such form over the lowest of all, eV": {"r²SCAN": 0.05, "PBEsol": 0.13, "RPBE": 0.09, "optB86b-vdW": 0.04}, "migration barrier from that form, eV": {"r²SCAN": 2.13, "PBEsol": 2.06, "RPBE": 1.88, "optB86b-vdW": 1.91}}, "agreement": "r²SCAN, PBEsol, RPBE and optB86b-vdW put the migration barrier from 0.27 to 0.32 eV, a spread of 16% of r²SCAN's value."}, "rates": {"about": "Each is log₁₀ of a rate in s⁻¹, as ν exp(−E/kT) with that functional's energy. ν is 6.2 THz, the frequency in a sine-shaped well of the limiting hop's r²SCAN height, length and mass. That leaves out the entropy and the number of equivalent hops, which can add two or more decades, and an error of 0.1 eV is 0.75 decades at 400 °C. Where the barrier is under a few kT, this law doesn't hold.", "one interstitial's passages over the highest saddle": {"100 °C": {"r²SCAN": 8.4, "PBEsol": 8.6, "RPBE": 9.1, "optB86b-vdW": 9.0}, "400 °C": {"r²SCAN": 10.4, "PBEsol": 10.5, "RPBE": 10.7, "optB86b-vdW": 10.7}, "800 °C": {"r²SCAN": 11.3, "PBEsol": 11.3, "RPBE": 11.5, "optB86b-vdW": 11.5}}}, "the lowest form, in r²SCAN": {"form": "The guest is on a site of Si, 0.2 Å from its centre. An atom of Si (2.4 Å from the guest) lies off the sites, 2.27 Å from an atom of Si.", "guest's nearest atoms' distances, Å": {"Si": [2.38, 2.59, 2.59], "Rh": [2.39, 2.41, 2.63, 2.63, 2.7, 2.7]}, "guest's Bader charge, e": 2.12, "guest's Bader volume, Å³": 5.0, "guest's moment, μB": 0.0, "relaxation volume, Å³": 16.6, "atoms around the guest (x y z from it, Å)": "Si 0.51 0.00 2.33; Rh -0.99 0.00 -2.17; Rh 1.88 0.00 -1.52; Si -2.01 -1.54 -0.55; Si -2.01 1.54 -0.55; Rh -0.97 1.72 1.74; Rh -0.97 -1.72 1.74; Rh 1.80 -1.63 1.17; Rh 1.80 1.63 1.17; Si 0.07 3.14 0.16; Si 0.07 -3.14 0.16; Si 0.79 1.51 -3.04; Si 0.79 -1.51 -3.04"}, "the highest saddle, in r²SCAN": {"on a hop in which": "the guest moves 1.23 Å", "guest's nearest atoms' distances, Å": {"Rh": [2.33, 2.34, 2.45, 2.56], "Si": [2.43, 2.43, 2.65, 2.98, 3.01]}, "guest's Bader charge, e": 2.14, "guest's Bader volume, Å³": 4.9, "guest's moment, μB": 0.0, "relaxation volume, Å³": 17.6, "atoms around the guest (x y z from it, Å)": "Rh -1.80 -0.74 -1.28; Rh 1.11 -0.74 -1.92; Si -0.13 -0.69 2.32; Si 2.25 0.88 -0.31; Rh -1.69 0.96 1.50; Rh 1.11 1.17 1.99; Si 0.05 2.61 0.44; Si -0.67 0.82 -2.78; Si 2.06 -2.19 -0.22; Rh -1.70 2.30 -1.17; Rh 1.08 2.36 -1.79; Rh -1.66 -2.29 1.47; Rh 1.14 -2.51 2.03"}, "path": {"about": "Energies here are r²SCAN's with the quicker settings, over form A, which is the lowest with the final ones. These hops can be repeated without end, and each round advances the guest by 3.09 Å along [0 1 0] on average.", "forms": {"A": {"energy, eV": 0.0, "form": "The guest is on a site of Si, 0.2 Å from its centre. An atom of Si (2.4 Å from the guest) lies off the sites, 2.27 Å from an atom of Si."}, "B": {"energy, eV": 0.23, "form": "The guest lies off the sites, 1.32 Å from the nearest. Empty or shared site: Si (1.3 Å from the guest). An atom of Si (2.6 Å from the guest) lies off the sites, 2.21 Å from an atom of Rh."}, "C": {"energy, eV": 0.05, "form": "The guest lies off the sites, 1.9 Å from the nearest."}}, "hops": [{"from": "A", "to": "B", "in which": "the guest moves 1.23 Å", "top, eV": 0.33}, {"from": "B", "to": "C", "in which": "an atom of Si moves 1.41 Å", "top, eV": 0.3}, {"from": "C", "to": "B", "in which": "an atom of Si moves 1.41 Å", "top, eV": 0.3}, {"from": "B", "to": "A", "in which": "the guest moves 1.23 Å", "top, eV": 0.33}]}, "run_times": ["r²SCAN relaxation of the perfect supercell, in our DFT code (96 atoms): 36 s on 16 vCPUs (AMD EPYC).", "r²SCAN single points at the full cutoff, on the fine mesh with a search for lower electronic states, and on the coarse mesh, in our DFT code, 9 runs (96 to 97 atoms): 26 to 65 s each on one H100.", "single points in PBEsol, RPBE, optB86b-vdW, in our DFT code, 2 runs (96 to 97 atoms): 8 to 42 s each on one H100.", "relaxations of a reference crystal or molecule in each functional, in our DFT code, 8 runs (1 to 8 atoms): 5 to 69 s each on 8 vCPUs (AMD EPYC).", "a search for forms and paths with the learned potential PET-OMat-S 1.0, which only proposes structures (97 atoms): 733 s on 8 vCPUs (Intel Xeon).", "a stretch of the search for the lowest path, which is many r²SCAN relaxations and elastic bands, in our DFT code (97 atoms): 186 s on one H100."]}